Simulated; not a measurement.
{"material": "C2/m MgV₂O₆(001) on P3₂21 SiO₂(01-11)", "family": "junctions of semiconductors and insulators", "design": {"substrate": "SiO2", "film": "MgV2O6", "fit": 1}, "method": "One abrupt interface between two stoichiometric slabs in vacuum, at 0 K, with the film strained to the substrate. Indices are on the axes of each space group's standard setting. Each crystal was relaxed beforehand in r²SCAN+rVV10 in VASP. The learned potential PET-MAD ranked its faces and endings, and with D3 chose the arrangement, and but for magnetic metals and some other magnets set the film's thinning and inner displacements and each slab's far face, which DFT holds as they are. r²SCAN+rVV10 in our DFT code (PAW, 480 eV, dipole correction) relaxed up to 6 Å on each side of the interface, and the same atoms of each slab alone, for up to three pairs of endings. The values are those of the pair with the highest work of separation less the cost of its two cuts, which is the potential's less what the bare slabs gain in DFT. That pair's bare substrate is then looked up in a table, made once beforehand, of the slabs that this library's calculations relaxed for the same cut of that face. The lowest in the same cell and on the same k-mesh is taken, unless one on another mesh, or in a smaller cell that tiles this one, is clearly lower. Any with more paired anions is passed over. The table's slab is run as it stands, in this cell and on this k-mesh, and here it's 0.49 J/m² lower than the search's own. So the work of separation, the substrate's bare levels and the dipole are that slab's. The bare film is the search's own, and may not be its lowest. The field that carries the joined cell's band edges to the interface is still fitted with the search's own slab. Band edges are those of the unstrained bulk crystals in HSE06, plus any spin–orbit shift, lined up by the atoms' potentials in each slab's middle, and followed to the interface along any field there.", "check_against_measurements": {"summary": "The valence offsets were compared with published measurements on 103 pairs, whatever face was measured, and the conduction offsets on 40, many of them derived from measured gaps. They were 0.91 and 0.93 eV off (root mean square). Half of the valence offsets were within 0.38 eV, but 19 missed by over 1 eV, and the worst by 3.9 eV. Sorted afterwards, those with a face that is said to be made neutral by a partly filled plane, or with a warning of a field, did no better than predicting no change, and those with a gap of over 6 eV were about 1.2 eV off. The work and the dipole are unchecked. About a fifth of the library was added after this comparison: most of its magnets, ordered alloys and semimetals, every crystal of over 24 atoms, and those with Pr, Nd or a noble gas.", "properties": {"valence offset": {"bar": "missed, with a mean error in a change of 0.92 eV, against a bar of 0.35 and 1.76 for predicting no change", "least_change_taken_as_resolved": "0.95 eV"}, "conduction offset": {"bar": "missed, with a mean error in a change of 0.70 eV, against a bar of 0.35 and 1.42 for predicting no change", "least_change_taken_as_resolved": "0.95 eV"}}}, "known_limit": "Our DFT code often warns that a k-mesh, which is shifted off Γ, lacks the crystal's symmetry. For 107 bulk crystals with that warning, the HSE06 gaps were within 0.1 eV of VASP's. Its effect on the slabs is untested.", "warnings": ["Nothing tests how far the two crystals would react in time, or whether this interface could be grown. Other faces, endings or oxygen contents can give very different values."], "caution": "Some of these results are doubtful; see the notes after them.", "substrate": {"formula": "SiO2", "space_group": "P3_221", "lattice_lengths_A": [4.874, 4.874, 5.383], "face": "(01-11)", "cells_in_the_ending": 1, "outer_planes_before_relaxing": "O, SiO at 0.9 Å, SiO₂ at 1.3 Å, SiO at 1.7 Å", "on_the_relaxed_bare_face": "each element's outermost atom lies at a depth of 0.0 Å for O and 0.9 Å for Si", "hse06_gap_eV": 7.86, "r2scan_rvv10_gap_without_spin_orbit_coupling_eV": 6.59, "spin_orbit_coupling_included": false, "bare_ionisation_energy_eV": 9.22, "bare_electron_affinity_eV": 1.36}, "film": {"formula": "MgV2O6", "space_group": "C2/m", "lattice_lengths_A": [9.242, 3.469, 6.634], "face": "(001)", "cells_in_the_ending": 1, "outer_planes_before_relaxing": "O, V at 0.5 Å, O at 0.9 Å, O at 2.0 Å", "on_the_relaxed_bare_face": "each element's outermost atom lies at a depth of 0.0 Å for O, 0.6 Å for V and 2.8 Å for Mg", "note": "The lattice lengths are the unstrained crystal's, and the bare levels the strained film's.", "hse06_gap_eV": 3.95, "r2scan_rvv10_gap_without_spin_orbit_coupling_eV": 2.85, "spin_orbit_coupling_included": false, "bare_ionisation_energy_eV": 7.97, "bare_electron_affinity_eV": 4.01}, "fit": "4 cells of MgV₂O₆(001) on 2 of SiO₂(01-11), with [1-30] along [1-213], in 66.7 Å² and 216 atoms; the film is strained by +4.8% and −0.8% in the plane and −1.5% along its normal", "values": {"valence_offset_eV": 0.43, "conduction_offset_eV": -3.48, "work_of_separation_J_per_m2": 1.3, "shortest_distance_across_A": 1.63, "interface_dipole_eV": -0.82, "alignment": "straddling (type I), with the lower conduction edge in MgV₂O₆ and the higher valence edge in MgV₂O₆"}, "standard_errors": {"valence_offset_eV": 0.17, "conduction_offset_eV": 0.17, "interface_dipole_eV": 0.17}, "definitions": {"valence_offset_eV": "The film's valence edge less the substrate's.", "conduction_offset_eV": "The film's conduction edge less the substrate's.", "work_of_separation_J_per_m2": "The energy to part the interface into two relaxed slabs, with the film still strained.", "shortest_distance_across_A": "The shortest distance between an atom of the substrate and one of the film.", "interface_dipole_eV": "How far joining raises the film's levels against the substrate's, from where a common vacuum level puts them.", "standard_errors": "Rough allowances for tied endings, a field in a slab, charge in r²SCAN's bands or a semimetal's gap on the k-mesh. They aren't statistical, and leave out the method's own error."}, "search": ["the learned potential PET-MAD, with D3's dispersion, relaxed 32 placings, and has a work of separation of 1.72 J/m² for this one, against its own bare slabs", "SiO₂ ends, before relaxing and in one cell of its face, in O, SiO at 0.9 Å, SiO₂ at 1.3 Å, SiO at 1.7 Å", "MgV₂O₆ ends, before relaxing and in one cell of its face, in O, V at 0.5 Å, O at 0.9 Å, O at 2.0 Å"], "other_endings": [], "bonding": "shortest distance across 1.63 Å (O–Si, the film's atom first); contacts within 1.17 times their covalent radii and 0.7 Å of both atoms' shortest: O–Si 3.0 per nm² at 1.63 Å, V–O 3.0 per nm² at 1.81–1.85 Å", "structure": {"cell_A": [[-2.437, 6.84, 0.0], [-9.748, 0.0, 0.0], [0.0, 0.0, 51.2]], "symbols": "O Si O O Si O O Si O O Si O O Si O O Si O O Si O O Si O O Si O O Si O O Si O O Si O O Si O O Si O O Si O O Si O O Si O O Si O O Si O O Si O O Si O O Si O O Si O O Si O O Si O O Si O O Si O O Si O O Si O O Si O O Si O O Si O O Si O O Si O O Si O O Si O O V O O Mg O O V O O V O O Mg O O V O O V O O Mg O O V O O V O O Mg O O V O O V O O Mg O O V O O V O O Mg O O V O O V O O Mg O O V O O V O O Mg O O V O O V O O Mg O O V O O V O O Mg O O V O O V O O Mg O O V O O V O O Mg O O V O", "substrate_atoms": 108, "positions_from_the_learned_potential_A": [[-11.08, 5.48, 6.81], [-1.07, 0.56, 8.78], [-3.07, 3.47, 7.61], [-9.86, 1.62, 8.08], [-2.14, 4.82, 7.93], [-2.57, 0.99, 8.62], [-8.1, 5.86, 8.71], [-3.56, 2.27, 8.5], [-11.04, 4.31, 9.28], [-3.77, 2.71, 10.06], [-11.03, 4.7, 10.81], [-0.72, 0.84, 10.73], [-10.04, 5.97, 11.1], [-9.58, 2.24, 11.25], [-2.69, 5.14, 11.45], [-10.6, 3.39, 11.68], [-8.59, 6.33, 11.67], [-3.77, 1.92, 12.5], [-8.64, 6.65, 13.24], [-3.74, 2.18, 14.1], [-10.51, 5.11, 14.25], [-2.78, 3.44, 14.42], [-9.57, 6.4, 14.54], [-10.09, 2.52, 14.65], [-3.2, 0.85, 14.82], [-11.05, 3.78, 14.97], [-8.64, 6.16, 15.83], [-11.08, 4.04, 16.57], [-8.62, 6.42, 17.42], [-3.2, 2.51, 17.57], [-0.35, 0.84, 17.74], [-2.26, 3.8, 17.86], [-10.09, 6.76, 17.97], [-8.07, 5.08, 18.14], [-3.74, 1.18, 18.29], [-1.33, 3.55, 19.15], [-3.77, 1.44, 19.89], [-11.05, 3.83, 20.75], [-8.07, 6.74, 20.9], [-10.06, 5.07, 21.08], [-9.62, 1.18, 21.15], [-2.79, 4.18, 21.25], [-10.54, 2.47, 21.44], [-8.6, 5.42, 21.66], [-3.72, 0.88, 22.44], [-8.6, 5.74, 23.26], [-3.7, 1.2, 24.02], [-10.56, 4.22, 23.86], [-2.77, 2.49, 24.27], [-9.62, 5.41, 24.48], [-10.07, 1.75, 24.76], [-10.55, 6.73, 24.82], [-1.35, 3.02, 24.8], [-8.89, 4.87, 25.83], [-6.2, 5.48, 6.81], [-5.94, 0.56, 8.78], [-7.94, 3.47, 7.61], [-4.99, 1.62, 8.08], [-7.02, 4.82, 7.93], [-7.45, 0.99, 8.62], [-3.23, 5.86, 8.71], [-8.44, 2.27, 8.5], [-6.17, 4.31, 9.28], [-8.65, 2.71, 10.06], [-6.15, 4.7, 10.81], [-5.6, 0.84, 10.73], [-5.16, 5.97, 11.1], [-4.7, 2.24, 11.25], [-7.57, 5.14, 11.45], [-5.73, 3.39, 11.68], [-3.71, 6.33, 11.67], [-8.64, 1.92, 12.5], [-3.77, 6.65, 13.24], [-8.62, 2.18, 14.1], [-5.64, 5.11, 14.25], [-7.66, 3.44, 14.42], [-4.7, 6.4, 14.54], [-5.22, 2.52, 14.65], [-8.07, 0.85, 14.82], [-6.18, 3.78, 14.97], [-3.77, 6.16, 15.83], [-6.2, 4.04, 16.57], [-3.74, 6.42, 17.42], [-8.07, 2.51, 17.57], [-5.22, 0.84, 17.74], [-7.14, 3.8, 17.86], [-5.22, 6.76, 17.97], [-3.2, 5.08, 18.14], [-8.62, 1.18, 18.29], [-6.2, 3.55, 19.15], [-8.64, 1.44, 19.89], [-6.18, 3.8, 20.75], [-3.24, 6.76, 20.75], [-5.23, 5.08, 21.0], [-4.69, 1.17, 21.18], [-7.64, 4.15, 21.33], [-5.61, 2.48, 21.47], [-3.76, 5.44, 21.52], [-8.82, 0.87, 22.51], [-3.8, 5.77, 23.1], [-8.68, 1.23, 24.08], [-5.68, 4.2, 24.05], [-7.64, 2.46, 24.19], [-4.68, 5.42, 24.4], [-5.21, 1.57, 24.46], [-5.54, 6.74, 24.81], [-6.19, 2.83, 24.74], [-3.68, 5.0, 25.58], [-1.49, 3.26, 44.39], [-2.91, 4.31, 43.75], [-2.18, 5.67, 43.23], [-3.36, 3.45, 42.39], [-11.45, 6.79, 41.62], [-10.43, 4.88, 40.92], [-1.81, 2.67, 39.93], [-10.84, 4.12, 39.5], [-2.48, 5.22, 38.97], [-10.02, 5.65, 38.23], [-11.41, 6.76, 37.7], [-1.58, 3.1, 37.29], [-11.8, 5.98, 36.27], [-10.82, 4.1, 35.6], [-3.14, 3.92, 34.94], [-10.31, 5.09, 33.91], [-9.61, 6.57, 33.5], [-1.87, 2.55, 32.98], [-2.7, 4.69, 32.24], [-10.78, 4.13, 31.74], [-10.05, 5.55, 31.24], [-1.45, 3.4, 30.3], [-10.21, 1.69, 29.62], [-10.8, 5.45, 28.01], [-3.39, 4.17, 28.1], [-2.65, 5.12, 27.05], [-1.52, 3.75, 26.25], [-4.54, 4.97, 44.39], [-5.95, 6.02, 43.75], [-2.79, 0.54, 43.23], [-6.4, 5.16, 42.39], [-2.31, 1.66, 41.62], [-3.73, 6.59, 40.92], [-4.86, 4.38, 39.93], [-4.13, 5.83, 39.5], [-3.09, 0.09, 38.97], [-0.88, 0.52, 38.23], [-2.27, 1.63, 37.7], [-4.62, 4.81, 37.29], [-2.66, 0.85, 36.27], [-4.12, 5.81, 35.6], [-6.18, 5.63, 34.94], [-3.61, 6.8, 33.91], [-10.22, 1.44, 33.5], [-4.91, 4.26, 32.98], [-5.75, 6.4, 32.24], [-4.09, 5.81, 31.71], [-0.89, 0.37, 31.22], [-4.51, 4.98, 30.34], [-3.5, 3.1, 29.78], [-2.44, 1.33, 29.14], [-5.83, 5.87, 28.09], [-2.64, 0.42, 27.75], [-3.38, 6.79, 27.36], [-7.59, 6.68, 44.39], [-6.56, 0.89, 43.75], [-5.84, 2.25, 43.23], [-7.01, 0.03, 42.39], [-5.36, 3.37, 41.62], [-4.34, 1.46, 40.92], [-7.9, 6.09, 39.93], [-4.74, 0.7, 39.5], [-6.14, 1.8, 38.97], [-3.93, 2.23, 38.23], [-5.32, 3.34, 37.7], [-7.67, 6.52, 37.29], [-5.71, 2.56, 36.27], [-4.72, 0.68, 35.6], [-6.79, 0.5, 34.94], [-4.22, 1.67, 33.91], [-3.52, 3.15, 33.5], [-7.96, 5.97, 32.98], [-6.36, 1.27, 32.24], [-4.69, 0.65, 31.73], [-3.98, 2.13, 31.41], [-7.53, 6.8, 30.29], [-6.49, 4.65, 29.51], [-5.46, 2.86, 28.99], [-6.49, 0.71, 27.81], [-5.51, 1.99, 27.55], [-3.9, 1.47, 26.99], [-8.2, 1.55, 44.39], [-9.61, 2.6, 43.75], [-8.88, 3.96, 43.23], [-10.06, 1.74, 42.39], [-8.4, 5.08, 41.62], [-7.38, 3.17, 40.92], [-8.51, 0.96, 39.93], [-7.79, 2.41, 39.5], [-9.19, 3.51, 38.97], [-6.97, 3.94, 38.23], [-8.36, 5.05, 37.7], [-8.28, 1.39, 37.29], [-8.75, 4.27, 36.27], [-7.77, 2.39, 35.6], [-9.84, 2.21, 34.94], [-7.26, 3.38, 33.91], [-6.57, 4.86, 33.5], [-8.57, 0.84, 32.98], [-9.4, 2.98, 32.24], [-7.77, 2.28, 31.66], [-7.08, 3.73, 31.22], [-8.19, 1.47, 30.23], [-9.46, 6.52, 29.46], [-8.35, 4.86, 28.62], [-9.61, 2.73, 27.94], [-9.48, 4.32, 27.49], [-6.24, 3.05, 26.34]], "relaxed_positions_A": [[-11.08, 5.48, 6.81], [-1.07, 0.56, 8.78], [-3.07, 3.47, 7.61], [-9.86, 1.62, 8.08], [-2.14, 4.82, 7.93], [-2.57, 0.99, 8.62], [-8.1, 5.86, 8.71], [-3.56, 2.27, 8.5], [-11.04, 4.31, 9.28], [-3.77, 2.71, 10.06], [-11.03, 4.7, 10.81], [-0.72, 0.84, 10.73], [-10.04, 5.97, 11.1], [-9.58, 2.24, 11.25], [-2.69, 5.14, 11.45], [-10.6, 3.39, 11.68], [-8.59, 6.33, 11.67], [-3.77, 1.92, 12.5], [-8.64, 6.65, 13.24], [-3.74, 2.18, 14.1], [-10.51, 5.11, 14.25], [-2.78, 3.44, 14.42], [-9.57, 6.4, 14.54], [-10.09, 2.52, 14.65], [-3.2, 0.85, 14.82], [-11.05, 3.78, 14.97], [-8.64, 6.16, 15.83], [-11.08, 4.04, 16.57], [-8.62, 6.42, 17.42], [-3.2, 2.51, 17.57], [-0.35, 0.84, 17.74], [-2.26, 3.8, 17.86], [-10.09, 6.76, 17.97], [-8.07, 5.08, 18.14], [-3.74, 1.18, 18.29], [-1.33, 3.55, 19.15], [-3.77, 1.44, 19.89], [-11.05, 3.83, 20.75], [-8.08, 6.74, 20.88], [-10.07, 5.07, 21.07], [-9.62, 1.18, 21.15], [-2.79, 4.18, 21.25], [-10.55, 2.47, 21.44], [-8.6, 5.42, 21.66], [-3.72, 0.87, 22.43], [-8.61, 5.75, 23.25], [-3.7, 1.2, 24.02], [-10.55, 4.22, 23.85], [-2.77, 2.49, 24.26], [-9.62, 5.41, 24.48], [-10.07, 1.75, 24.76], [-10.55, 6.72, 24.81], [-1.35, 3.02, 24.8], [-8.89, 4.88, 25.83], [-6.2, 5.48, 6.81], [-5.94, 0.56, 8.78], [-7.94, 3.47, 7.61], [-4.99, 1.62, 8.08], [-7.02, 4.82, 7.93], [-7.45, 0.99, 8.62], [-3.23, 5.86, 8.71], [-8.44, 2.27, 8.5], [-6.17, 4.31, 9.28], [-8.65, 2.71, 10.06], [-6.15, 4.7, 10.81], [-5.6, 0.84, 10.73], [-5.16, 5.97, 11.1], [-4.7, 2.24, 11.25], [-7.57, 5.14, 11.45], [-5.73, 3.39, 11.68], [-3.71, 6.33, 11.67], [-8.64, 1.92, 12.5], [-3.77, 6.65, 13.24], [-8.62, 2.18, 14.1], [-5.64, 5.11, 14.25], [-7.66, 3.44, 14.42], [-4.7, 6.4, 14.54], [-5.22, 2.52, 14.65], [-8.07, 0.85, 14.82], [-6.18, 3.78, 14.97], [-3.77, 6.16, 15.83], [-6.2, 4.04, 16.57], [-3.74, 6.42, 17.42], [-8.07, 2.51, 17.57], [-5.22, 0.84, 17.74], [-7.14, 3.8, 17.86], [-5.22, 6.76, 17.97], [-3.2, 5.08, 18.14], [-8.62, 1.18, 18.29], [-6.2, 3.55, 19.15], [-8.64, 1.44, 19.89], [-6.18, 3.8, 20.75], [-3.23, 6.75, 20.74], [-5.23, 5.08, 21.0], [-4.69, 1.17, 21.18], [-7.65, 4.15, 21.33], [-5.61, 2.47, 21.47], [-3.76, 5.45, 21.53], [-8.81, 0.87, 22.5], [-3.8, 5.79, 23.1], [-8.68, 1.23, 24.08], [-5.67, 4.2, 24.04], [-7.64, 2.46, 24.18], [-4.68, 5.43, 24.4], [-5.21, 1.57, 24.46], [-5.55, 6.74, 24.81], [-6.19, 2.83, 24.74], [-3.68, 5.02, 25.58], [-1.49, 3.26, 44.39], [-2.9, 4.31, 43.75], [-2.18, 5.67, 43.23], [-3.35, 3.45, 42.39], [-11.45, 6.79, 41.62], [-10.43, 4.88, 40.92], [-1.81, 2.67, 39.93], [-10.83, 4.12, 39.5], [-2.48, 5.22, 38.97], [-10.02, 5.65, 38.23], [-11.41, 6.76, 37.7], [-1.57, 3.1, 37.29], [-11.79, 5.98, 36.27], [-10.81, 4.1, 35.6], [-3.13, 3.92, 34.94], [-10.31, 5.09, 33.91], [-9.61, 6.57, 33.5], [-1.86, 2.55, 32.98], [-2.7, 4.68, 32.24], [-10.77, 4.13, 31.73], [-10.04, 5.55, 31.23], [-1.45, 3.39, 30.29], [-10.21, 1.68, 29.6], [-10.79, 5.45, 28.02], [-3.38, 4.16, 28.1], [-2.65, 5.11, 27.06], [-1.52, 3.74, 26.25], [-4.54, 4.97, 44.39], [-5.95, 6.02, 43.75], [-2.79, 0.54, 43.23], [-6.4, 5.16, 42.39], [-2.31, 1.66, 41.62], [-3.72, 6.59, 40.92], [-4.85, 4.38, 39.93], [-4.13, 5.83, 39.5], [-3.09, 0.09, 38.97], [-0.88, 0.52, 38.23], [-2.27, 1.63, 37.7], [-4.62, 4.81, 37.29], [-2.66, 0.85, 36.27], [-4.11, 5.81, 35.6], [-6.18, 5.63, 34.94], [-3.61, 6.8, 33.91], [-10.22, 1.44, 33.5], [-4.91, 4.26, 32.98], [-5.74, 6.4, 32.24], [-4.08, 5.81, 31.71], [-0.89, 0.38, 31.22], [-4.51, 4.97, 30.34], [-3.5, 3.1, 29.78], [-2.45, 1.33, 29.15], [-5.84, 5.87, 28.09], [-2.64, 0.42, 27.76], [-3.37, 6.79, 27.41], [-7.58, 6.68, 44.39], [-6.56, 0.89, 43.75], [-5.83, 2.25, 43.23], [-7.01, 0.03, 42.39], [-5.35, 3.37, 41.62], [-4.33, 1.46, 40.92], [-7.9, 6.09, 39.93], [-4.74, 0.7, 39.5], [-6.14, 1.8, 38.97], [-3.92, 2.23, 38.23], [-5.32, 3.34, 37.7], [-7.66, 6.52, 37.29], [-5.7, 2.56, 36.27], [-4.72, 0.68, 35.6], [-6.79, 0.5, 34.94], [-4.21, 1.67, 33.91], [-3.52, 3.15, 33.5], [-7.96, 5.97, 32.98], [-6.35, 1.26, 32.24], [-4.69, 0.65, 31.74], [-3.97, 2.14, 31.42], [-7.53, 6.81, 30.29], [-6.48, 4.64, 29.51], [-5.45, 2.85, 28.99], [-6.48, 0.7, 27.8], [-5.51, 1.99, 27.55], [-3.9, 1.48, 26.99], [-8.19, 1.55, 44.39], [-9.6, 2.6, 43.75], [-8.88, 3.96, 43.23], [-10.06, 1.74, 42.39], [-8.4, 5.08, 41.62], [-7.38, 3.17, 40.92], [-8.51, 0.96, 39.93], [-7.79, 2.41, 39.5], [-9.18, 3.51, 38.97], [-6.97, 3.94, 38.23], [-8.36, 5.05, 37.7], [-8.27, 1.39, 37.29], [-8.75, 4.27, 36.27], [-7.77, 2.39, 35.6], [-9.83, 2.21, 34.94], [-7.26, 3.38, 33.91], [-6.56, 4.86, 33.5], [-8.57, 0.84, 32.98], [-9.4, 2.97, 32.24], [-7.77, 2.28, 31.65], [-7.07, 3.74, 31.22], [-8.19, 1.47, 30.23], [-9.45, 6.51, 29.46], [-8.35, 4.86, 28.62], [-9.6, 2.72, 27.93], [-9.47, 4.31, 27.49], [-6.24, 3.06, 26.34]], "largest_force_eV_per_A": 0.078}, "notes_on_the_results": {"warnings": ["The slab of SiO₂ carries a field, by which its levels are put 1.15 eV higher at the interface than in its middle. The values are less sure for that.", "Alone, the slab of SiO₂ has states deep in its gap, as a face that isn't fully reconstructed does. Its bare levels, the dipole and the work may therefore be far from a real surface's, and so may the line-up where the crystals hardly bond.", "The joined cell has rearranged, moving an atom of O in MgV₂O₆ by 1.7 Å, and another search could end elsewhere.", "The crystals have begun to react or mix, and the values include that. These atoms have lost at least half of their shortest bonds to their own crystal, and are bonded to the other: 1 O of MgV₂O₆ (from V to Si).", "Alone, the slab of SiO₂ has rearranged, moving an atom of O by 1.9 Å. Its bare levels are that slab's, and the work is measured against it.", "The method joins the film to the table's slab again only where under 0.5 J/m² of work is left, so this joined cell is the search's own, and may not be the lowest. A lower one would have a higher work, and could have another line-up and dipole.", "The comparison with measurements had each search's own bare slabs and joined cell, so it doesn't test a work that is found this way."]}, "run_times": ["structure search with the learned potential PET-MAD and D3 (216 atoms): 798 s on 16 vCPUs (AMD EPYC).", "r²SCAN+rVV10 potentials and edges of a bulk crystal in our DFT code, 2 runs (9 atoms): 6 to 8 s each on 16 vCPUs (AMD EPYC).", "HSE06 band edges of a bulk crystal in our DFT code, 2 runs (9 atoms): 11 to 16 s each on 16 vCPUs (AMD EPYC, Intel Xeon).", "r²SCAN+rVV10 relaxation of a slab in our DFT code, 3 runs (108 to 216 atoms): 50 to 199 s each on 16 vCPUs (AMD EPYC, Intel Xeon).", "r²SCAN+rVV10 single point of a slab in our DFT code, 3 runs (108 to 216 atoms): 45 to 387 s each on 16 vCPUs (AMD EPYC, Intel Xeon).", "r²SCAN+rVV10 single point of the table's slab in our DFT code (108 atoms): 57 s on 16 vCPUs (Intel Xeon).", "HSE06 band edges of SiO₂, at listed points and over the zone, in our DFT code (9 atoms): 8 s on 16 vCPUs (AMD EPYC).", "HSE06 band edges of MgV₂O₆, at listed points and over the zone, in our DFT code (9 atoms): 16 s on 16 vCPUs (AMD EPYC)."]}